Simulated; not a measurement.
{"formula": "Cs4Nb3Si4O17", "space_group": "C2/m", "property": "Bader charges", "method": {"name": "r²SCAN, with Bader's analysis of the density", "program": "our DFT code", "known_error": "In our tests on over 100 crystals, our DFT code's and VASP's mean charges of an element differed by 0.01 e in the median, and by about 0.3 e at most, in perchlorates, where our DFT code's match a calculation with all the electrons."}, "notes": ["Sites are numbered by element in the order of the structure's list, and are given only where an element's atoms differ by 0.05 e or more.", "A Bader charge is not an oxidation state: in a salt it's usually smaller, and in an alloy it also counts how the atoms share the space.", "Our own script averages the atoms' charges, and gives any maximum of the density on a bond between two like atoms of a non-metal or metalloid to those atoms.", "The remaining notes are on the crystal's structure and ground state.", "r²SCAN can choose the wrong magnetic order, or give one to a crystal that really has none."], "caution": "The crystal's structure or ground state is in some doubt; see the notes after the results.", "structure": {"cell": {"a": 11.019, "b": 7.364, "c": 11.226, "beta": 106.72}, "sites": [["Cs", "4i", 0.3242, 0, 0.482], ["Cs", "4i", 0.3465, 0, 0.0715], ["Nb", "2a", 0, 0, 0], ["Nb", "4i", 0.0503, 0, 0.6831], ["Si", "8j", 0.1568, 0.2906, 0.2319], ["O", "2c", 0, 0, 0.5], ["O", "4i", 0.0822, 0, 0.8696], ["O", "4i", 0.3958, 0, 0.7885], ["O", "8j", 0.0854, 0.1916, 0.3221], ["O", "8j", 0.1204, 0.1926, 0.0971], ["O", "8j", 0.1914, 0.1916, 0.7023]], "relaxed_in": "r²SCAN", "starting_structure": "a guess, made by putting other elements into another crystal's structure, and relaxing or resizing it with learned potentials"}, "values": {"mean_charges_e": {"Cs": 0.88, "Nb": 2.83, "Si": 3.32, "O": -1.49}, "charges_of_unlike_sites_e": {"Nb1": 2.9, "Nb2": 2.79, "O1": -1.19, "O2": -1.2, "O3": -1.7, "O4": -1.52, "O5": -1.52, "O6": -1.53}, "mean_basin_volumes_Å3": {"Cs": 32.7, "Nb": 9.6, "Si": 2.8, "O": 15.5}}, "ground_state": {"method": "r²SCAN", "program": "our DFT code", "energy_above_hull_meV_per_atom": 7, "magnetic_order": "ferromagnetic", "kind_of_order_is_decided_in_this_method": false}, "notes_on_the_results": {"notes": ["The remaining notes are on the crystal's structure and ground state.", "The crystal's relaxation began in space group Cm with 28 atoms in the primitive cell, and ended within 0.03 Å of the higher symmetry of space group C2/m.", "The magnetic order is undecided, since the lowest states are too close to rank with confidence.", "In r²SCAN, a gap as narrow as this crystal's is often half the real one, or less."]}, "run_times": {"this_property": ["Our DFT code, r²SCAN single point with Bader charges (28 atoms, 240 k-points, spin-polarised): 3.5 min on 16 vCPUs (Intel Xeon)."]}}